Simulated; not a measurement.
{"formula": "La4Sn2As", "space_group": "I-42d", "property": "magnetic ground state among collinear orders", "method": {"name": "r²SCAN", "program": "dft", "known_error": "On metals with no moment on V to Ni or in an f shell in our tests, it told rightly whether a magnet has a net moment or is an antiferromagnet in 4 of 7, gave moments to 7 of 18 that have no magnetic order, and made weak magnets' moments several times too large. Its competing phases and elements may have used any of our builds. Put on one zero, their energies agreed within 0.13 meV per atom in nine of ten, but about one magnetic run in fifty ended in another state."}, "notes": ["The moments are spins alone, and a site's is that within a sphere whose radius is about 0.4 of its atom's shortest bond.", "The polarisation is averaged over about 0.1 eV.", "The values leave out spin–orbit coupling."], "caution": "Some of these results are doubtful; see the notes after them.", "structure": {"cell": {"a": 9.613, "c": 9.744}, "sites": [["La", "16e", 0.0695, 0.1906, 0.3021], ["Sn", "8d", 0.3795, 0.25, 0.125], ["As", "4a", 0, 0, 0]], "relaxed_in": "r²SCAN", "starting_structure": "a guess, made by putting other elements into a structure that a learned potential had relaxed, and scaling its cell"}, "values": {"magnetic_order": "ferromagnetic", "kind_of_order_is_decided_in_this_method": false, "net_moment_μB_per_formula_unit": 0.7, "magnetisation_T": 0.036, "site_moments_μB": {"La": 0.07}, "spin_polarisation_at_fermi_level_percent": 28, "list_of_orders": [{"order": "parallel spins", "energy_meV_per_magnetic_atom": 0}, {"order": "no moments", "energy_meV_per_magnetic_atom": 2.8}]}, "ground_state": {"method": "r²SCAN", "program": "dft", "energy_above_hull_meV_per_atom": 44}, "notes_on_the_results": {"notes": ["By their coarse meshes of k-points, the list's energies can be several meV off.", "The magnetic order is undecided, since the lowest states are too close to rank with confidence. One of them has no moments, and the values are for another. DFT often gives a metal weak moments that the real one lacks, so this one's may not be real.", "This is the lowest state found from seven collinear starts. The list's distances and energies, per La, are from rougher runs with fewer k-points, on the structure relaxed from parallel spins. With the full k-points, and relaxed only where that promised a gain, the best other state lies 1.4 meV per La higher.", "Its states at the Fermi level have no value with spin–orbit coupling, since the ground state and the further runs with it and without it don't all have the same net moment, which may or may not be the coupling's doing."]}}